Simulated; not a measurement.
{"series": "Adsorption of compounds of Hf on fluorinated α-Al₂O₃(0001), with 15.3 bridging F per nm²", "what_changes": "the ligands", "about": "These values are gathered from the members' own records, and the series may have further members that aren't given here. A pair of members is compared in the methods that have both. The methods disagree on it if two put it in opposite orders, each by more than any stated margin, and it's otherwise too close to tell if one is within that margin. Signs are counted likewise. A percentage is null where the mean size is within the margin. Agreement between methods doesn't show that they're right.", "quantities": [{"quantity": "adsorption energy, in eV", "methods_and_checks": ["Plane-wave PAW DFT, with one adsorbate in a periodic slab's cell. A learned potential proposed the poses, r²SCAN+rVV10 relaxed the best, and the other functionals took its lowest structure, which they relaxed again on metals and left as it was elsewhere, so another form may be lower in them. Each value is for the lowest structure found in which the adsorbate stays whole, counted from the clean slab and the free adsorbate, and is negative for binding. A member that reacted in every start, or in effect in its lowest structure, is missing. Reactions weren't searched for and no barrier was calculated, so a member with no remark on a lower product may be only metastable too. Members can also differ in their cell, as each one's coverage shows, and unlike surfaces in their slab's thickness and in how fully they're ended."], "members": [{"member": "HfCl4", "note": "0.7 per nm²; no bond to the surface; its class is unchecked against measurements", "r²SCAN+rVV10": -0.36, "rev-vdW-DF2": -0.3, "RPBE-D3": -0.39, "HSE06-D3": -0.54, "ωB97M-V": -0.39}, {"member": "HfI4", "note": "0.7 per nm²; no bond to the surface; its class is unchecked against measurements", "r²SCAN+rVV10": -0.46, "rev-vdW-DF2": -0.41, "RPBE-D3": -0.54, "HSE06-D3": -0.8, "ωB97M-V": -0.53}, {"member": "Hf(NEtMe)4", "note": "0.7 per nm²; no bond to the surface; its class is unchecked against measurements. ", "r²SCAN+rVV10": -0.73, "rev-vdW-DF2": -0.64, "RPBE-D3": -0.77, "HSE06-D3": -0.94, "ωB97M-V": -0.8}], "agreement": {"margin": 0.05, "all methods": {"on_each_member's_sign": {"agree": 3, "disagree": 0}, "on_each_pair's_order": {"agree": 3, "disagree": 0}}, "rev-vdW-DF2 against r²SCAN+rVV10": {"on_each_member's_sign": {"agree": 3, "disagree": 0}, "on_each_pair's_order": {"agree": 3, "disagree": 0}, "mean_difference": 0.0667, "mean_absolute_difference_as_percent_of_the_mean_size": 12.9, "mean_absolute_difference_in_changes_between_members_as_percent_of_their_mean_size": 10.8}, "RPBE-D3 against r²SCAN+rVV10": {"on_each_member's_sign": {"agree": 3, "disagree": 0}, "on_each_pair's_order": {"agree": 3, "disagree": 0}, "mean_difference": -0.05, "mean_absolute_difference_as_percent_of_the_mean_size": 9.7, "mean_absolute_difference_in_changes_between_members_as_percent_of_their_mean_size": 13.5}, "HSE06-D3 against r²SCAN+rVV10": {"on_each_member's_sign": {"agree": 3, "disagree": 0}, "on_each_pair's_order": {"agree": 3, "disagree": 0}, "mean_difference": -0.243, "mean_absolute_difference_as_percent_of_the_mean_size": 47.1, "mean_absolute_difference_in_changes_between_members_as_percent_of_their_mean_size": 43.2}, "ωB97M-V against r²SCAN+rVV10": {"on_each_member's_sign": {"agree": 3, "disagree": 0}, "on_each_pair's_order": {"agree": 3, "disagree": 0}, "mean_difference": -0.0567, "mean_absolute_difference_as_percent_of_the_mean_size": 11.0, "mean_absolute_difference_in_changes_between_members_as_percent_of_their_mean_size": 10.8}}}]}